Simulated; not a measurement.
{"series": "Adsorption of trimethylsilyl compounds, Me3SiX, on bare β-Ga₂O₃(010)", "what_changes": "the group X", "about": "These values are gathered from the members' own records, and the series may have further members that aren't given here. A pair of members is compared in the methods that have both. The methods disagree on it if two put it in opposite orders, each by more than any stated margin, and it's otherwise too close to tell if one is within that margin. Signs are counted likewise. A percentage is null where the mean size is within the margin. Agreement between methods doesn't show that they're right.", "quantities": [{"quantity": "adsorption energy, in eV", "methods_and_checks": ["Plane-wave PAW DFT, with one adsorbate in a periodic slab's cell. A learned potential proposed the poses, r²SCAN+rVV10 relaxed the best, and the other functionals took its lowest structure, which they relaxed again on metals and left as it was elsewhere, so another form may be lower in them. Each value is for the lowest structure found in which the adsorbate stays whole, counted from the clean slab and the free adsorbate, and is negative for binding. A member that reacted in every start, or in effect in its lowest structure, is missing. Reactions weren't searched for and no barrier was calculated, so a member with no remark on a lower product may be only metastable too. Members can also differ in their cell, as each one's coverage shows, and unlike surfaces in their slab's thickness and in how fully they're ended."], "members": [{"member": "SiHMe3", "note": "0.7 per nm²; H bonded to the surface's Ga at 1.75 Å; counted from a metastable form of the clean slab; the search also met a lower product of a reaction, at -3.05 eV in r²SCAN+rVV10; its class is unchecked against measurements", "r²SCAN+rVV10": -1.17, "rev-vdW-DF2": -0.97, "RPBE-D3": -0.92, "HSE06-D3": -1.19, "ωB97M-V": -1.12}, {"member": "SiMe4", "note": "0.7 per nm²; C partly bonded to the surface's Ga at 2.51 Å; counted from a metastable form of the clean slab; its class is unchecked against measurements", "r²SCAN+rVV10": -0.9, "rev-vdW-DF2": -0.65, "RPBE-D3": -0.59, "HSE06-D3": -0.92, "ωB97M-V": -0.89}, {"member": "SiMe3Cl", "note": "0.7 per nm²; Cl bonded to the surface's Ga at 2.44 Å; counted from a metastable form of the clean slab; the search also met a lower product of a reaction, at -2.89 eV in r²SCAN+rVV10; its class is unchecked against measurements", "r²SCAN+rVV10": -1.16, "rev-vdW-DF2": -0.93, "RPBE-D3": -0.82, "HSE06-D3": -1.19, "ωB97M-V": -1.16}, {"member": "SiMe3(NMe2)", "note": "0.7 per nm²; N bonded to the surface's Ga at 2.06 Å; counted from a metastable form of the clean slab; its class is unchecked against measurements", "r²SCAN+rVV10": -2.08, "rev-vdW-DF2": -1.76, "RPBE-D3": -1.65, "HSE06-D3": -2.04, "ωB97M-V": -2.11}], "agreement": {"margin": 0.05, "all methods": {"on_each_member's_sign": {"agree": 4, "disagree": 0}, "on_each_pair's_order": {"agree": 5, "disagree": 0, "too_close_to_tell": 1}}, "rev-vdW-DF2 against r²SCAN+rVV10": {"on_each_member's_sign": {"agree": 4, "disagree": 0}, "on_each_pair's_order": {"agree": 5, "disagree": 0, "too_close_to_tell": 1}, "mean_difference": 0.25, "mean_absolute_difference_as_percent_of_the_mean_size": 18.8, "mean_absolute_difference_in_changes_between_members_as_percent_of_their_mean_size": 10.7}, "RPBE-D3 against r²SCAN+rVV10": {"on_each_member's_sign": {"agree": 4, "disagree": 0}, "on_each_pair's_order": {"agree": 5, "disagree": 0, "too_close_to_tell": 1}, "mean_difference": 0.333, "mean_absolute_difference_as_percent_of_the_mean_size": 25.0, "mean_absolute_difference_in_changes_between_members_as_percent_of_their_mean_size": 16.1}, "HSE06-D3 against r²SCAN+rVV10": {"on_each_member's_sign": {"agree": 4, "disagree": 0}, "on_each_pair's_order": {"agree": 5, "disagree": 0, "too_close_to_tell": 1}, "mean_difference": -0.0075, "mean_absolute_difference_as_percent_of_the_mean_size": 2.1, "mean_absolute_difference_in_changes_between_members_as_percent_of_their_mean_size": 5.9}, "ωB97M-V against r²SCAN+rVV10": {"on_each_member's_sign": {"agree": 4, "disagree": 0}, "on_each_pair's_order": {"agree": 5, "disagree": 0, "too_close_to_tell": 1}, "mean_difference": 0.0075, "mean_absolute_difference_as_percent_of_the_mean_size": 1.7, "mean_absolute_difference_in_changes_between_members_as_percent_of_their_mean_size": 7.0}}}]}